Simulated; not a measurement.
{"formula": "Bi4Nb2O11", "space_group": "P-1", "property": "surface energy and band edges", "of": {"face": "(0 1 0)", "termination": "BiO, with O at 0.48 Å beneath it as cut"}, "method": {"name": "r²SCAN on a slab", "program": "dft"}, "notes": ["The cut breaks 12.2 Bi–O (2.31 to 2.58 Å) and 3.0 Nb–O (1.92 Å) bonds per nm², for the two new faces together.", "The slab is bare and stoichiometric. A learned potential (PET-OMat) chose its cut and starting positions, from which r²SCAN relaxed it.", "The values leave out spin–orbit coupling."], "caution": "Some of these results are doubtful; see the notes after them.", "structure": {"cell": {"a": 6.627, "b": 7.693, "c": 9.901, "alpha": 79.13, "beta": 89.81, "gamma": 89.76}, "sites": [["Bi", "2i", 0.075, 0.0537, 0.3165], ["Bi", "2i", 0.1247, 0.551, 0.3332], ["Bi", "2i", 0.2495, 0.8715, 0.0228], ["Bi", "2i", 0.2659, 0.3763, 0.0211], ["Nb", "2i", 0.4021, 0.1932, 0.6919], ["Nb", "2i", 0.41, 0.6935, 0.6834], ["O", "2i", 0.0415, 0.0907, 0.1041], ["O", "2i", 0.1027, 0.6125, 0.1187], ["O", "2i", 0.1314, 0.6517, 0.6703], ["O", "2i", 0.1333, 0.2612, 0.6492], ["O", "2i", 0.2819, 0.8523, 0.264], ["O", "2i", 0.2804, 0.2736, 0.2618], ["O", "2i", 0.3431, 0.945, 0.7128], ["O", "2i", 0.3902, 0.1754, 0.8935], ["O", "2i", 0.4128, 0.6353, 0.9024], ["O", "2i", 0.4876, 0.4525, 0.6854], ["O", "2i", 0.4923, 0.7819, 0.5001]], "relaxed_in": "r²SCAN", "starting_structure": "a guess, made by putting other elements into another crystal's structure, and relaxing or resizing it with learned potentials", "slab": {"atoms": 68, "thickness_A": 15.1, "surface_cell": {"a": 6.63, "b": 9.9, "gamma": 90.2}}}, "values": {"surface_energy_J_per_m2": null, "ionisation_energy_eV": null, "electron_affinity_eV": null}, "ground_state": {"method": "r²SCAN", "program": "dft", "energy_above_hull_meV_per_atom": 0, "magnetic_order": "none"}, "notes_on_the_results": {"notes": ["More than 3.5 Å below the face, neighbouring atoms move 0.5 Å against each other as the slab relaxes, so it may no longer be a piece of this crystal. So its figures are unreliable, and none is given as a value.", "The remaining notes are on the crystal's structure and ground state.", "Without spin–orbit coupling, a wide gap in r²SCAN of an oxide of Bi is typically within about 10% of the measured edge of absorption."], "on_the_method": {"known_error": "None applies, since it gives no value."}}, "run_times": {"this_property": ["The learned potential PET-OMat, first guess at the structure, which DFT may not use (34 atoms): 17 s on 4 vCPUs (AMD EPYC).", "The learned potential PET-OMat, screening and relaxations of candidate slabs, 4 runs: from 2.3 min (at most 128 atoms, 1 face) to 14 min (at most 128 atoms, 13 faces) on 16 vCPUs (AMD EPYC), summing to 24 min.", "r²SCAN relaxation in a fixed cell, 7 runs (cell with vacuum): from 47 s (68 atoms, 6 k-points, 10 steps) to 1.9 min (102 atoms, 6 k-points, 13 steps) on 16 vCPUs (AMD EPYC), summing to 8.1 min.", "r²SCAN single point, 13 runs: from 11 s (34 atoms, 36 k-points) to 73 s (102 atoms, 12 k-points, cell with vacuum) on 16 vCPUs (AMD EPYC), summing to 6.6 min.", "r²SCAN single point with band energies, 4 runs: from 9 s (34 atoms, 18 k-points, bands at 1 k-point) to 2.0 min (102 atoms, 12 k-points, bands at 20 k-points, cell with vacuum) on 16 vCPUs (AMD EPYC), summing to 5.7 min.", "HSE06 single point with band energies (34 atoms, 18 k-points, bands at 2 k-points): 58 s on 16 vCPUs (AMD EPYC).", "HSE06 single point, 3 runs (68 atoms, 4 k-points, cell with vacuum): 62 s to 2.3 min each on 16 vCPUs (AMD EPYC), summing to 4.7 min.", "Together these used 13 vCPU-hours.", "These runs were for 4 cuts of its faces together."]}}